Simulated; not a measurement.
{"formula": "Ba2Zr6PCl17", "space_group": "I4/m", "property": "effective masses", "method": {"name": "r²SCAN+rVV10 without spin–orbit coupling or phonons, as the bare bands' conductivity masses, averaged over each edge's carriers at 300 K", "program": "The DFT code and BoltzTraP2 26.3.1"}, "notes": ["A carrier's mass is the harmonic mean over directions.", "The distance to the next band is the least at one k-point, among the states within 0.1 eV of the edge.", "The moments are held in their order, which a real crystal may have lost at 300 K. Another order, even of nearly the same energy, can halve or double a heavy mass.", "Values are capped at 50 mₑ. A heavier mass is only rough, and the interpolation's noise can make it far too light.", "Coordinates of k are in the reciprocal axes of the conventional cell.", "The remaining notes are on the crystal's structure and ground state.", "r²SCAN+rVV10 can choose the wrong magnetic order, or give one to a crystal that really has none."], "caution": "Some of these results are doubtful; see the notes after them.", "values": {"electron_mass_mₑ": 21, "electron_masses_by_direction_mₑ": {"in the ab plane": 18, "along c": 36}, "electron_density_of_states_mass_mₑ": 9.8, "effective_density_of_conduction_states_at_300_K_per_cm3": 7.6e+20, "conduction_bottom_at": "zone-boundary point k = (1, 0, 0)", "distance_to_the_next_conduction_band_of_its_spin_eV": 0.04, "hole_mass_mₑ": 11, "hole_masses_by_direction_mₑ": {"in the ab plane": 8.0, "along c": "over 50"}, "hole_density_of_states_mass_mₑ": 11, "effective_density_of_valence_states_at_300_K_per_cm3": 9.4e+20, "valence_top_at": "zone-boundary point k = (0.5, 0.5, 0.5)", "distance_to_the_next_valence_band_of_its_spin_eV": 1.75}, "structure": {"cell": {"a": 11.43, "c": 10.024}, "sites": [["Ba", "4d", 0, 0.5, 0.25], ["Zr", "4e", 0, 0, 0.24], ["Zr", "8h", 0.0807, 0.1928, 0], ["P", "2a", 0, 0, 0], ["Cl", "2b", 0, 0, 0.5], ["Cl", "8h", 0.1484, 0.4093, 0], ["Cl", "8h", 0.1212, 0.7048, 0], ["Cl", "16i", 0.0842, 0.2124, 0.2559]], "relaxed_in": "r²SCAN+rVV10", "starting_structure": "a guess, made by putting other elements into another crystal's structure, and relaxing or resizing it with learned potentials"}, "ground_state": {"method": "r²SCAN+rVV10", "program": "dft", "energy_above_hull_meV_per_atom": 45, "magnetic_order": "antiferromagnetic"}, "notes_on_the_results": {"notes": ["Holes, whose edge lies at the zone-boundary point k = (0.5, 0.5, 0.5): 8.02 mₑ in the ab plane and 55 along c, with a harmonic mean of 11.2. Their density-of-states mass, with all bands and valleys, is 11.2 mₑ. At the edge's own wavevector, the next band of its spin lies 1.84 eV lower. Among the states within 0.1 eV of the edge, that vertical distance falls to about 1.75 eV.", "HSE06 puts the conduction bottom at Γ, so the electrons' masses may differ from these.", "The gap of these bands, 0.48 eV, is well under HSE06's, 0.84, so their edges may be other states than the real ones, or have other shapes.", "The remaining notes are on the crystal's structure and ground state.", "In r²SCAN+rVV10, a gap as narrow as this crystal's is often half the real one, or less."], "on_the_method": {"known_error": "We have no test on magnets or on bands as narrow as its electrons' and holes', whose masses depend strongly on the functional, and whose real carriers often hop as small polarons."}}, "run_times": {"this_property": ["r²SCAN+rVV10 single point with band energies, 5 runs (26 atoms, 4×4×4 k-mesh, spin-polarised): from 47 s (bands at 18 k-points) to 6.7 min (bands at 320 k-points) on 16 vCPUs (Intel Xeon), summing to 20 min.", "BoltzTraP2, band interpolation and Boltzmann transport (26 atoms, 20 bands, 199 irreducible k-points): 4 s on 4 vCPUs (AMD EPYC).", "Together these used 5.4 vCPU-hours."]}}